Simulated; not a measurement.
{"series": "Pairs of Ge on a site of Al with a defect on a site of Al in α-Al2O3, at the charge 0", "what_changes": "the partner", "about": "These values are gathered from the members' own records, and the series may have further members that aren't given here. A pair of members is compared in the methods that have both. The methods disagree on it if two put it in opposite orders, each by more than any stated margin, and it's otherwise too close to tell if one is within that margin. Signs are counted likewise. A percentage is null where the mean size is within the margin. Agreement between methods doesn't show that they're right.", "quantities": [{"quantity": "the relaxation volume, in Å³", "methods_and_checks": ["Plane-wave PAW DFT, from supercells' stresses, with each method on its own lattice. Against measurements, and as a share of their mean size, HSE06 missed the volumes of 12 dopants in Si, Ge, GaAs and diamond by 20% on average, the pressure shifts of 16 levels in Si, Ge, GaAs and InP by 19%, and the traceless dipoles of 6 defects in Si and diamond by 26%, with every clear sign right. Most of those levels' shifts are largely the band's own. No other host was checked, and so no oxide or nitride."], "members": [{"member": "C on a site of Al", "HSE06": 1.4, "DD-r²SCAN": 0.9, "r²SCAN": 1.5}, {"member": "Ca on a site of Al", "HSE06": 13.0, "DD-r²SCAN": 12.6, "r²SCAN": 13.0}, {"member": "Ge on a site of Al", "HSE06": 12.9, "DD-r²SCAN": 12.4, "r²SCAN": 13.1}, {"member": "Hf on a site of Al", "HSE06": 19.8, "DD-r²SCAN": 19.4, "r²SCAN": 19.7}, {"member": "Mg on a site of Al", "HSE06": 5.3, "DD-r²SCAN": 4.9, "r²SCAN": 5.3, "HSEsol": 5.0}, {"member": "Si on a site of Al", "HSE06": 8.5, "DD-r²SCAN": 8.3, "r²SCAN": 8.6}, {"member": "Zn on a site of Al", "HSE06": 6.3, "DD-r²SCAN": 5.9, "r²SCAN": 6.2}, {"member": "Zr on a site of Al", "HSE06": 20.0, "DD-r²SCAN": 19.8, "r²SCAN": 20.3}, {"member": "a vacancy of Al", "HSE06": 4.3, "DD-r²SCAN": 3.9, "r²SCAN": 3.3}], "agreement": {"margin": 0.7, "all methods": {"on_each_member's_sign": {"agree": 9, "disagree": 0}, "on_each_pair's_order": {"agree": 34, "disagree": 0, "too_close_to_tell": 2}}, "DD-r²SCAN against HSE06": {"on_each_member's_sign": {"agree": 9, "disagree": 0}, "on_each_pair's_order": {"agree": 34, "disagree": 0, "too_close_to_tell": 2}, "mean_difference": -0.378, "mean_absolute_difference_as_percent_of_the_mean_size": 3.7, "mean_absolute_difference_in_changes_between_members_as_percent_of_their_mean_size": 1.5}, "r²SCAN against HSE06": {"on_each_member's_sign": {"agree": 9, "disagree": 0}, "on_each_pair's_order": {"agree": 34, "disagree": 0, "too_close_to_tell": 2}, "mean_difference": -0.0556, "mean_absolute_difference_as_percent_of_the_mean_size": 2.1, "mean_absolute_difference_in_changes_between_members_as_percent_of_their_mean_size": 4.6}}}]}